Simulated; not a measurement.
{"material": "Pm-3m NbRh₃(100) on I-4 Cu₂ZnSnS₄(100)", "family": "metals on semiconductors and insulators", "design": {"substrate": "Cu2ZnSnS4", "film": "NbRh3", "fit": 1}, "method": "One abrupt interface between two stoichiometric slabs in vacuum, at 0 K, with the film strained to the substrate. Indices are on the axes of each space group's standard setting. Each crystal was relaxed beforehand in r²SCAN+rVV10 in VASP. The learned potential PET-MAD ranked its faces and endings, and with D3 chose the arrangement, and but for magnetic metals and some other magnets set the film's thinning and inner displacements and each slab's far face, which DFT holds as they are. r²SCAN+rVV10 in our DFT code (PAW, 480 eV, dipole correction) relaxed up to 6 Å on each side of the interface, and the same atoms of each slab alone, for up to three pairs of endings. The values are those of the pair with the highest work of separation less the cost of its two cuts, which is the potential's less what the bare slabs gain in DFT. Band edges are those of the unstrained bulk crystals in HSE06, plus any spin–orbit shift from r²SCAN in VASP, lined up by the atoms' potentials in each slab's middle, and followed to the interface along any field there.", "check_against_measurements": {"summary": "The barriers were compared with published measurements on 249 pairs, whatever face was measured and with a pair's two barriers related by its measured gap, and were 0.45 eV off for electrons and 0.53 for holes (root mean square), with the largest misses on wide gaps. Their differences between two substrates under one metal beat predicting none, though for electrons only narrowly without the gaps of over 5 eV, but those between two metals on one substrate didn't: they were 0.44 eV off against 0.38, though 70% of those measured at 0.2 eV or more had the right sign. The works were compared with those of 62 pairs, mostly from liquid drops on ceramics or glass and then raised by 28% (the median by which the solid metals' calculated surface energies exceed their liquids' measured surface tensions), and were 0.76 J/m² too high on average, most of all on nitrides, SiC and diamond, and their differences were worse than predicting none (1.04 against 0.54 J/m²). The dipole is unchecked. Where two metals' barriers were calculated to differ by 0.65 eV or more, the measured difference was typically a third of that, so a ranking of metals is the calculation's, and may not hold in real contacts. The 25 electron barriers that were calculated at 0.6 eV or less, with 1.5 eV or more for holes, were 0.5 eV too low on average. About a fifth of the library was added after this comparison: most of its magnets, ordered alloys and semimetals, every crystal of over 24 atoms, and those with Pr, Nd or a noble gas. Eleven electron barriers with those metals, seven of them Cr's, were then 0.77 eV off, or 0.43 without Cr on BN, which was 2.2 eV too low. Three more were stopped unfinished.", "properties": {"electron barrier": {"bar": "missed, with an error in a change of substrate of 0.63 eV, against a bar of 0.40 and 1.31 for predicting no change", "least_change_taken_as_resolved": "0.65 eV"}, "hole barrier": {"bar": "missed, with an error in a change of substrate of 0.80 eV, against a bar of 0.40 and 1.71 for predicting no change", "least_change_taken_as_resolved": "0.8 eV"}}, "failed": {"a barrier's change between two metals on one substrate": "an error of 0.44 eV, against a bar of 0.40 and 0.38 for predicting no change", "work of separation": "an error in a change of 1.04 J/m², against a bar of 0.45 and 0.54 for predicting no change"}}, "warnings": ["Nothing tests how far the two crystals would react in time, or whether this interface could be grown. Other faces, endings or oxygen contents can give very different values."], "caution": "Some of these results are doubtful; see the notes after them.", "substrate": {"formula": "Cu2ZnSnS4", "space_group": "I-4", "lattice_lengths_A": [5.396, 5.396, 10.769], "face": "(100)", "cells_in_the_ending": 1, "outer_planes_before_relaxing": "S₂, Cu₂ZnSn at 1.4 Å, S₄ at 2.8 Å (the cut goes through a plane of S₄, and leaves it partly filled, with S₂)", "on_the_relaxed_bare_face": "each element's outermost atom lies at a depth of 0.0 Å for S, 1.1 Å for Sn, 1.4 Å for Zn and 1.6 Å for Cu", "hse06_gap_eV": 1.33, "r2scan_rvv10_gap_without_spin_orbit_coupling_eV": 0.49, "spin_orbit_coupling_included": true, "bare_ionisation_energy_eV": 5.68, "bare_electron_affinity_eV": 4.35}, "film": {"formula": "NbRh3", "space_group": "Pm-3m", "lattice_lengths_A": [3.86, 3.86, 3.86], "face": "(100)", "cells_in_the_ending": 1, "outer_planes_before_relaxing": "Rh₂, NbRh at 1.9 Å", "on_the_relaxed_bare_face": "each element's outermost atom lies at a depth of 0.0 Å for Rh and 1.8 Å for Nb", "note": "The lattice lengths are the unstrained crystal's, and the bare levels the strained film's.", "bare_work_function_eV": 4.67}, "fit": "4 cells of NbRh₃(100) on 1 of Cu₂ZnSnS₄(100), with [011] along [010], in 58.1 Å² and 120 atoms; the film is strained by −1.1% and −1.4% in the plane and +1.3% along its normal", "values": {"electron_barrier_eV": 0.56, "hole_barrier_eV": 0.77, "work_of_separation_J_per_m2": 2.89, "shortest_distance_across_A": 2.26, "interface_dipole_eV": -0.25}, "standard_errors": {"work_of_separation_J_per_m2": 0.02, "electron_barrier_eV": 0.01, "hole_barrier_eV": 0.01, "interface_dipole_eV": 0.13, "shortest_distance_across_A": 0.04}, "definitions": {"electron_barrier_eV": "The substrate's conduction edge less the Fermi level.", "hole_barrier_eV": "The Fermi level less the substrate's valence edge.", "work_of_separation_J_per_m2": "The energy to part the interface into two relaxed slabs, with the film still strained.", "shortest_distance_across_A": "The shortest distance between an atom of the substrate and one of the film.", "interface_dipole_eV": "How far joining raises the film's levels against the substrate's, from where a common vacuum level puts them.", "standard_errors": "Rough allowances for tied endings, a field in a slab, charge in r²SCAN's bands or a semimetal's gap on the k-mesh. They aren't statistical, and leave out the method's own error."}, "search": ["the learned potential PET-MAD, with D3's dispersion, relaxed 32 placings of 4 pairs of endings, and has a work of separation of 2.96 J/m² for this one", "Cu₂ZnSnS₄ ends, before relaxing and in one cell of its face, in S₂, Cu₂ZnSn at 1.4 Å, S₄ at 2.8 Å (the cut goes through a plane of S₄, and leaves it partly filled, with S₂)", "NbRh₃ ends, before relaxing and in one cell of its face, in Rh₂, NbRh at 1.9 Å"], "other_endings": ["in the same DFT with NbRh₃ ending in NbRh, Rh₂ at 1.9 Å, which ranks 0.03 J/m² behind: electron barrier 0.55 eV, hole barrier 0.78 eV, dipole +0.01 eV and work of separation 2.86 J/m², with a bare work function of 4.91 eV for NbRh₃ and Rh–S nearest across (its joined cell's furthest atom, of S, moved 2.68 Å; less sure, for a rearranged joined cell and the start of a reaction or of mixing)", "in the same DFT with Cu₂ZnSnS₄ ending in another arrangement of the same planes and NbRh₃ ending in NbRh, Rh₂ at 1.9 Å, which ranks 0.23 J/m² behind: electron barrier 0.30 eV, hole barrier 1.03 eV, dipole −0.60 eV and work of separation 2.62 J/m², with a bare ionisation energy of 6.54 eV for Cu₂ZnSnS₄, a bare work function of 4.91 eV for NbRh₃ and Rh–S nearest across (its joined cell's furthest atom, of S, moved 2.50 Å; less sure, for a rearranged joined cell and the start of a reaction or of mixing)", "another pair of endings ties with the first, in this ranking or in the potential's alone, so its values could have come first"], "bonding": "shortest distance across 2.26 Å (Rh–S, the film's atom first); contacts within 1.17 times their covalent radii and 0.7 Å of both atoms' shortest: Rh–S 13.8 per nm² at 2.26–2.41 Å, Rh–Cu 8.6 per nm² at 2.54–2.97 Å, Rh–Sn 6.9 per nm² at 2.62–2.86 Å, Rh–Zn 1.7 per nm² at 2.80 Å", "structure": {"cell_A": [[5.396, 0.0, 0.0], [0.0, 10.769, 0.0], [0.0, 0.0, 48.0]], "symbols": "S S Cu Cu Zn Sn S S S S Cu Cu Zn Sn S S S S Cu Cu Zn Sn S S S S Cu Cu Zn Sn S S S S Cu Cu Zn Sn S S S S Cu Cu Zn Sn S S S S Cu Cu Zn Sn S S S S Cu Cu Zn Sn S S S S Cu Cu Zn Sn S S Nb Rh Rh Rh Nb Rh Rh Rh Nb Rh Rh Rh Nb Rh Rh Rh Nb Rh Rh Rh Nb Rh Rh Rh Nb Rh Rh Rh Nb Rh Rh Rh Nb Rh Rh Rh Nb Rh Rh Rh Nb Rh Rh Rh Nb Rh Rh Rh", "substrate_atoms": 72, "positions_from_the_learned_potential_A": [[3.37, 6.27, 6.69], [1.84, 4.8, 6.59], [0.35, 10.39, 8.57], [2.26, 3.33, 8.18], [5.39, 5.52, 7.98], [2.12, 8.34, 7.8], [1.5, 1.41, 9.11], [4.07, 4.08, 9.26], [4.01, 9.3, 9.27], [1.25, 6.74, 9.49], [2.71, 5.37, 10.58], [5.34, 8.12, 10.73], [2.77, 10.75, 10.57], [0.04, 2.68, 10.67], [4.07, 6.67, 11.93], [1.29, 9.52, 11.94], [1.46, 4.08, 12.04], [4.01, 1.29, 12.06], [5.4, 0.0, 13.34], [2.7, 2.69, 13.34], [5.4, 5.38, 13.34], [2.7, 8.08, 13.34], [1.39, 1.3, 14.61], [3.97, 4.08, 14.64], [4.13, 9.47, 14.73], [1.31, 6.68, 14.77], [2.7, 5.38, 16.04], [5.4, 8.08, 16.04], [2.7, 0.0, 16.04], [5.4, 2.69, 16.04], [4.09, 6.68, 17.31], [1.27, 9.47, 17.34], [1.43, 4.08, 17.43], [4.0, 1.3, 17.46], [5.4, 0.0, 18.73], [2.7, 2.69, 18.73], [5.4, 5.38, 18.73], [2.7, 8.08, 18.73], [1.39, 1.3, 20.0], [3.97, 4.08, 20.04], [4.13, 9.47, 20.13], [1.31, 6.68, 20.16], [2.7, 5.38, 21.43], [5.4, 8.08, 21.43], [2.7, 0.0, 21.43], [5.4, 2.69, 21.43], [4.09, 6.68, 22.7], [1.27, 9.47, 22.74], [1.43, 4.08, 22.82], [4.0, 1.3, 22.86], [5.4, 0.0, 24.13], [2.7, 2.69, 24.13], [5.4, 5.38, 24.13], [2.7, 8.08, 24.13], [1.45, 1.24, 25.34], [3.91, 4.12, 25.42], [4.15, 9.45, 25.52], [1.22, 6.78, 25.57], [2.6, 5.41, 26.78], [0.06, 8.21, 27.07], [2.67, 10.67, 26.83], [5.3, 2.55, 26.65], [3.88, 6.85, 28.03], [1.43, 9.55, 28.39], [1.3, 3.97, 28.02], [4.16, 1.1, 28.23], [0.77, 0.57, 29.78], [2.43, 2.31, 29.03], [5.0, 5.19, 29.01], [3.55, 8.79, 29.79], [3.75, 3.59, 30.4], [1.11, 6.36, 30.42], [3.7, 6.25, 41.4], [1.0, 6.25, 41.41], [5.05, 4.9, 39.54], [5.05, 7.59, 39.54], [3.7, 6.25, 37.53], [1.0, 6.25, 37.57], [5.05, 4.89, 35.64], [5.05, 7.6, 35.64], [3.73, 6.26, 33.67], [1.01, 6.22, 33.73], [5.1, 4.92, 31.77], [5.07, 7.59, 31.79], [3.7, 0.87, 41.4], [1.0, 0.86, 41.41], [5.05, 10.28, 39.54], [5.05, 2.21, 39.54], [3.7, 0.86, 37.53], [1.0, 0.86, 37.57], [5.04, 10.29, 35.65], [5.05, 2.2, 35.63], [3.68, 0.86, 33.56], [0.98, 0.86, 33.66], [5.0, 10.27, 31.76], [5.07, 2.19, 31.7], [1.01, 8.94, 41.4], [3.7, 8.94, 41.41], [2.35, 7.59, 39.54], [2.35, 10.29, 39.54], [1.0, 8.94, 37.53], [3.7, 8.94, 37.57], [2.35, 7.6, 35.64], [2.34, 10.29, 35.65], [0.98, 8.97, 33.63], [3.69, 8.96, 33.7], [2.38, 7.6, 31.84], [2.3, 10.3, 31.76], [1.01, 3.56, 41.4], [3.7, 3.55, 41.41], [2.35, 2.21, 39.54], [2.35, 4.9, 39.54], [1.0, 3.56, 37.53], [3.7, 3.55, 37.57], [2.35, 2.2, 35.63], [2.36, 4.89, 35.63], [1.02, 3.53, 33.62], [3.72, 3.54, 33.67], [2.32, 2.19, 31.71], [2.39, 4.91, 31.76]], "relaxed_positions_A": [[3.37, 6.27, 6.69], [1.84, 4.8, 6.59], [0.35, 10.39, 8.57], [2.26, 3.33, 8.18], [5.39, 5.52, 7.98], [2.12, 8.34, 7.8], [1.5, 1.41, 9.11], [4.07, 4.08, 9.26], [4.01, 9.3, 9.27], [1.25, 6.74, 9.49], [2.71, 5.37, 10.58], [5.34, 8.12, 10.73], [2.77, 10.75, 10.57], [0.04, 2.68, 10.67], [4.07, 6.67, 11.93], [1.29, 9.52, 11.94], [1.46, 4.08, 12.04], [4.01, 1.29, 12.06], [5.4, 0.0, 13.34], [2.7, 2.69, 13.34], [5.4, 5.38, 13.34], [2.7, 8.08, 13.34], [1.39, 1.3, 14.61], [3.97, 4.08, 14.64], [4.13, 9.47, 14.73], [1.31, 6.68, 14.77], [2.7, 5.38, 16.04], [5.4, 8.08, 16.04], [2.7, 0.0, 16.04], [5.4, 2.69, 16.04], [4.09, 6.68, 17.31], [1.27, 9.47, 17.34], [1.43, 4.08, 17.43], [4.0, 1.3, 17.46], [5.4, 0.0, 18.73], [2.7, 2.69, 18.73], [5.4, 5.38, 18.73], [2.7, 8.08, 18.73], [1.39, 1.3, 20.0], [3.97, 4.08, 20.04], [4.13, 9.47, 20.13], [1.31, 6.68, 20.16], [2.7, 5.38, 21.43], [5.4, 8.08, 21.43], [2.7, 0.0, 21.43], [5.4, 2.69, 21.43], [4.09, 6.68, 22.7], [1.27, 9.47, 22.74], [1.43, 4.08, 22.82], [4.0, 1.3, 22.86], [5.4, 0.0, 24.13], [2.7, 2.69, 24.13], [5.4, 5.38, 24.13], [2.7, 8.08, 24.13], [1.46, 1.24, 25.34], [3.91, 4.12, 25.42], [4.16, 9.45, 25.53], [1.24, 6.77, 25.57], [2.62, 5.44, 26.8], [0.1, 8.2, 27.05], [2.69, 10.68, 26.84], [5.32, 2.56, 26.64], [3.91, 6.87, 28.06], [1.45, 9.55, 28.39], [1.31, 3.98, 28.02], [4.18, 1.13, 28.22], [0.78, 0.54, 29.81], [2.44, 2.32, 29.05], [5.0, 5.17, 29.02], [3.53, 8.76, 29.85], [3.73, 3.58, 30.45], [1.08, 6.35, 30.46], [3.69, 6.24, 41.43], [0.99, 6.24, 41.44], [5.03, 4.89, 39.57], [5.03, 7.59, 39.57], [3.69, 6.24, 37.56], [0.99, 6.24, 37.6], [5.04, 4.88, 35.67], [5.04, 7.59, 35.67], [3.7, 6.24, 33.69], [0.99, 6.23, 33.76], [5.08, 4.92, 31.81], [5.05, 7.58, 31.84], [3.69, 0.86, 41.43], [0.99, 0.85, 41.44], [5.03, 10.28, 39.57], [5.03, 2.2, 39.57], [3.69, 0.86, 37.56], [0.99, 0.85, 37.6], [5.03, 10.29, 35.67], [5.03, 2.19, 35.66], [3.67, 0.85, 33.58], [0.96, 0.86, 33.7], [4.99, 10.26, 31.8], [5.06, 2.18, 31.73], [0.99, 8.93, 41.43], [3.69, 8.93, 41.44], [2.33, 7.58, 39.57], [2.34, 10.28, 39.57], [0.99, 8.93, 37.56], [3.69, 8.93, 37.6], [2.33, 7.59, 35.67], [2.33, 10.28, 35.67], [0.97, 8.97, 33.63], [3.67, 8.94, 33.73], [2.34, 7.59, 31.87], [2.27, 10.3, 31.78], [0.99, 3.55, 41.43], [3.69, 3.55, 41.44], [2.33, 2.2, 39.57], [2.34, 4.89, 39.57], [0.99, 3.55, 37.56], [3.69, 3.55, 37.6], [2.34, 2.19, 35.65], [2.34, 4.89, 35.67], [1.0, 3.52, 33.63], [3.7, 3.53, 33.72], [2.32, 2.19, 31.75], [2.36, 4.91, 31.81]], "largest_force_eV_per_A": 0.009}, "notes_on_the_results": {"known_limit": "Against measurements of liquid metals on crystals with a gap, this method's works of separation did worse than predicting no change. They are those of ideal, clean faces, and can be many times the measured ones, above all on diamond, SiC and nitrides. Our DFT code often warns that a k-mesh, which is shifted off Γ, lacks the crystal's symmetry. For 107 bulk crystals with that warning, the HSE06 gaps were within 0.1 eV of VASP's. Its effect on the slabs is untested. ", "warnings": ["Cu₂ZnSnS₄'s bare levels, and so the dipole, are those of its partly filled plane, and may be far from a real surface's. So may the line-up, where the crystals hardly bond.", "The crystals have begun to react or mix, and the values include that. These atoms have lost at least half of their shortest bonds to their own crystal, and are bonded to the other: 1 S of Cu₂ZnSnS₄ (from Sn to Rh)."]}, "run_times": ["structure search with the learned potential PET-MAD and D3 (120 atoms): 626 s on 16 vCPUs (AMD EPYC).", "r²SCAN+rVV10 potentials and edges of a bulk crystal in our DFT code (8 atoms): 14 s on 16 vCPUs (AMD EPYC).", "HSE06 band edges of a bulk crystal in our DFT code (8 atoms): 19 s on 16 vCPUs (AMD EPYC).", "r²SCAN+rVV10 relaxation of a slab in our DFT code, 7 runs (48 to 120 atoms): 39 to 541 s each on 16 vCPUs (AMD EPYC).", "r²SCAN+rVV10 single point of a slab in our DFT code, 3 runs (120 atoms): 261 to 295 s each on 60 vCPUs (Intel Xeon).", "r²SCAN+rVV10 single point of a slab in our DFT code, 4 runs (48 to 72 atoms): 40 to 166 s each on 16 vCPUs (AMD EPYC, Intel Xeon)."]}